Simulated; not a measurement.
{"formula": "Sr4CuRh2O9", "space_group": "C2", "property": "band gap", "method": {"name": "HSE06, without phonons or spin–orbit coupling", "program": "dft", "known_error": "In our tests on 44 magnetic insulators of 3d metals, HSE06 missed the measured gap, mostly an edge of absorption, by 0.7 eV on average, and was usually too wide."}, "notes": ["The least direct gap is taken within one spin.", "HSE06's band edges were sought on its k-mesh, at points where the ground state's bands lie at or near their edges, and where its own levels pointed to a narrower gap. So a place that symmetry doesn't fix is usually taken from those bands, and is only rough.", "An atomic sphere holds only a third to three quarters of a 4d or 5d ion's spin.", "Coordinates of k are in the reciprocal axes of the conventional cell.", "The remaining notes are on the crystal's structure and ground state.", "Without a U, r²SCAN can turn an insulating oxide or halide with moments into a metal.", "r²SCAN can give a metal moments that are too large, or that the real one lacks, and can choose the wrong order."], "caution": "Some of these results are doubtful; see the notes after them.", "values": {"band_gap_eV": 0.97, "gap_type": "indirect", "valence_top_at": "zone-boundary point k = (0.5, 0.5, −0.5)", "conduction_bottom_at": "zone-boundary point k = (0.5, 0.5, 0)", "least_direct_gap_eV": 1.03, "least_direct_gap_at": "near k = (0, 0.67, 0)", "sizes_of_the_largest_moments_within_atomic_spheres_μB": {"Cu": 0.69, "Rh": 0.62, "O": 0.21}}, "structure": {"cell": {"a": 16.664, "b": 9.705, "c": 8.03, "beta": 90.47}, "sites": [["Sr", "2a", 0, 0, 0], ["Sr", "2b", 0, 0.0297, 0.5], ["Sr", "4c", 0.0152, 0.6756, 0.2502], ["Sr", "4c", 0.1509, 0.1693, 0.25], ["Sr", "4c", 0.1627, 0.2037, 0.7579], ["Sr", "4c", 0.1665, 0.5151, 0.4978], ["Sr", "4c", 0.1852, 0.528, 0.0073], ["Cu", "2a", 0, 0.4169, 0], ["Cu", "4c", 0.1686, 0.7904, 0.7655], ["Rh", "4c", 0.0007, 0.3521, 0.6611], ["Rh", "4c", 0.166, 0.8544, 0.1017], ["Rh", "4c", 0.1672, 0.8584, 0.4261], ["O", "2b", 0, 0.5175, 0.5], ["O", "4c", 0.0051, 0.1777, 0.7806], ["O", "4c", 0.0802, 0.4286, 0.1834], ["O", "4c", 0.0789, 0.4361, 0.8193], ["O", "4c", 0.0793, 0.9174, 0.2618], ["O", "4c", 0.0828, 0.2824, 0.5007], ["O", "4c", 0.0912, 0.7573, 0.9442], ["O", "4c", 0.0941, 0.7655, 0.5825], ["O", "4c", 0.1561, 0.025, 0.9717], ["O", "4c", 0.1599, 0.0277, 0.5422], ["O", "4c", 0.177, 0.6865, 0.2659], ["O", "4c", 0.2467, 0.7941, 0.5905], ["O", "4c", 0.2484, 0.7828, 0.944], ["O", "4c", 0.2459, 0.9468, 0.2616]], "relaxed_in": "r²SCAN", "starting_structure": "a guess, made by putting other elements into another crystal's structure, and relaxing or resizing it with learned potentials"}, "ground_state": {"method": "r²SCAN", "program": "dft", "energy_above_hull_meV_per_atom": 0, "band_gap_eV": 0.0, "magnetic_order": "ferrimagnetic", "kind_of_order_is_decided_in_this_method": false}, "notes_on_the_results": {"notes": ["Both edges belong to the minority spin.", "HSE06's state is the lower of two that were found with the d or f orbitals filled differently, by 4 meV per atom.", "HSE06 can hold up moments and open a false gap in a compound of a 4d or 5d metal that is really a metal, as many ruthenates and molybdates are.", "The structure was relaxed as a metal's, since r²SCAN leaves it no gap.", "The remaining notes are on the crystal's structure and ground state.", "The magnetic order is undecided, since the lowest states are too close to rank with confidence.", "The ground state's Fermi level lies about 0.6 eV below a gap of about 0.4 eV, with 6 holes between them for every 48 atoms.", "The ground state leaves out spin–orbit coupling, which is strong on Rh, and can change or remove the moments, and with them the order and any gap."]}, "run_times": {"this_property": ["HSE06 single point with band energies, 3 runs (48 atoms, 18 k-points, spin-polarised): from 6.0 min (bands at 13 k-points) to 8.7 min (bands at 14 k-points) on 32 vCPUs (AMD EPYC), summing to 23 min.", "PBEsol+U single point (48 atoms, 6 k-points, spin-polarised): 2.7 min on 4 vCPUs (AMD EPYC).", "PBEsol+U search for the lowest filling of the orbitals (48 atoms, 6 k-points, spin-polarised, light settings): 4.0 min on 16 vCPUs (AMD EPYC).", "PBEsol+U single point, 6 runs (48 atoms, 6 k-points, spin-polarised): 35 to 66 s each on 4 vCPUs (AMD EPYC), summing to 4.8 min.", "Together these used 14 vCPU-hours."]}}